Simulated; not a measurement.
{"material": "P2₁/c La₂Si₂O₇(001) on R-3c PrAlO₃(10-11)", "family": "junctions of semiconductors and insulators", "design": {"substrate": "PrAlO3", "film": "La2Si2O7", "fit": 1}, "method": "One abrupt interface between two stoichiometric slabs in vacuum, at 0 K, with the film strained to the substrate. Indices are on the axes of each space group's standard setting. Each crystal was relaxed beforehand in r²SCAN+rVV10 in VASP. The learned potential PET-MAD ranked its faces and endings, and with D3 chose the arrangement, and but for magnetic metals and some other magnets set the film's thinning and inner displacements and each slab's far face, which DFT holds as they are. r²SCAN+rVV10 in our DFT code (PAW, 480 eV, dipole correction) relaxed up to 6 Å on each side of the interface, and the same atoms of each slab alone, for up to three pairs of endings. The values are those of the pair with the highest work of separation less the cost of its two cuts, which is the potential's less what the bare slabs gain in DFT. That pair's bare film is then compared, by its shape, with a table, made once beforehand, of the substrates that this library's calculations relaxed for the same cut of its face. Here the most like of them lies clearly above the lowest in a cell that tiles this one, of those with no more paired anions. So the film is also started from that lowest slab, strained to fit, and relaxed and run in the same way as the search's. It ends 0.20 J/m² lower, so the work of separation, the film's bare levels and the dipole are that film's. The field that carries the film's band edges to the interface in the joined cell is still fitted with the search's own film. Band edges are those of the unstrained bulk crystals in HSE06, plus any spin–orbit shift, lined up by the atoms' potentials in each slab's middle, and followed to the interface along any field there. The spin–orbit shifts of PrAlO₃ and La₂Si₂O₇ are from r²SCAN in VASP.", "check_against_measurements": {"summary": "The valence offsets were compared with published measurements on 103 pairs, whatever face was measured, and the conduction offsets on 40, many of them derived from measured gaps. They were 0.91 and 0.93 eV off (root mean square). Half of the valence offsets were within 0.38 eV, but 19 missed by over 1 eV, and the worst by 3.9 eV. Sorted afterwards, those with a face that is said to be made neutral by a partly filled plane, or with a warning of a field, did no better than predicting no change, and those with a gap of over 6 eV were about 1.2 eV off. The work and the dipole are unchecked. About a fifth of the library was added after this comparison: most of its magnets, ordered alloys and semimetals, every crystal of over 24 atoms, and those with Pr, Nd or a noble gas.", "properties": {"valence offset": {"bar": "missed, with a mean error in a change of 0.92 eV, against a bar of 0.35 and 1.76 for predicting no change", "least_change_taken_as_resolved": "0.95 eV"}, "conduction offset": {"bar": "missed, with a mean error in a change of 0.70 eV, against a bar of 0.35 and 1.42 for predicting no change", "least_change_taken_as_resolved": "0.95 eV"}}}, "warnings": ["The 4f electrons of Pr are held in the core, as for a trivalent atom, by pslibrary's PAW files with an added f projector that was set by agreement with VASP.", "In real PrAlO₃, 4f levels can lie inside this gap, which may then be narrower by over 1 eV, with a higher valence edge, and neither code has them.", "Only those faces of La₂Si₂O₇ that have small cells were tried, so it may have one of lower energy.", "Nothing tests how far the two crystals would react in time, or whether this interface could be grown. Other faces, endings or oxygen contents can give very different values."], "caution": "Some of these results are doubtful; see the notes after them.", "substrate": {"formula": "PrAlO3", "space_group": "R-3c", "lattice_lengths_A": [5.335, 5.335, 12.949], "face": "(10-11)", "cells_in_the_ending": 2, "outer_planes_before_relaxing": "PrO₃, Al₂ at 1.1 Å, Pr₂O₄ at 2.1 Å, O₂ at 2.4 Å", "on_the_relaxed_bare_face": "each element's outermost atom lies at a depth of 0.0 Å for O, 0.3 Å for Pr and 1.5 Å for Al", "hse06_gap_eV": 5.44, "r2scan_rvv10_gap_without_spin_orbit_coupling_eV": 4.48, "spin_orbit_coupling_included": true, "bare_ionisation_energy_eV": 7.28, "bare_electron_affinity_eV": 1.83}, "film": {"formula": "La2Si2O7", "space_group": "P2_1/c", "lattice_lengths_A": [5.424, 8.746, 14.177], "face": "(001)", "cells_in_the_ending": 1, "outer_planes_before_relaxing": "LaO, O at 0.4 Å, SiO at 1.2 Å, LaO₂ at 2.4 Å", "on_the_relaxed_bare_face": "each element's outermost atom lies at a depth of 0.0 Å for O, 0.7 Å for Si and 1.7 Å for La", "note": "The lattice lengths are the unstrained crystal's, and the bare levels the strained film's.", "hse06_gap_eV": 6.95, "r2scan_rvv10_gap_without_spin_orbit_coupling_eV": 5.57, "spin_orbit_coupling_included": true, "bare_ionisation_energy_eV": 9.58, "bare_electron_affinity_eV": 2.63}, "fit": "1 cell of La₂Si₂O₇(001) on 2 of PrAlO₃(10-11), with [100] along [1-210], in 48.9 Å² and 156 atoms; the film is strained by +4.8% and −1.7% in the plane and −1.5% along its normal", "values": {"valence_offset_eV": -0.53, "conduction_offset_eV": 0.98, "work_of_separation_J_per_m2": 2.06, "shortest_distance_across_A": 1.87, "interface_dipole_eV": 1.78, "alignment": "straddling (type I), with the lower conduction edge in PrAlO₃ and the higher valence edge in PrAlO₃"}, "standard_errors": {"valence_offset_eV": 0.01, "conduction_offset_eV": 0.01, "work_of_separation_J_per_m2": 0.02, "shortest_distance_across_A": 0.03, "interface_dipole_eV": 1.18}, "definitions": {"valence_offset_eV": "The film's valence edge less the substrate's.", "conduction_offset_eV": "The film's conduction edge less the substrate's.", "work_of_separation_J_per_m2": "The energy to part the interface into two relaxed slabs, with the film still strained.", "shortest_distance_across_A": "The shortest distance between an atom of the substrate and one of the film.", "interface_dipole_eV": "How far joining raises the film's levels against the substrate's, from where a common vacuum level puts them.", "standard_errors": "Rough allowances for tied endings or joined cells, a field in a slab, charge in r²SCAN's bands or a semimetal's gap on the k-mesh. They aren't statistical, and leave out the method's own error."}, "search": ["the learned potential PET-MAD, with D3's dispersion, relaxed 64 placings of 2 pairs of endings, and has a work of separation of 2.24 J/m² for this one, against its own bare slabs", "PrAlO₃(10-11) is made neutral by a partly filled outer plane, and ends, before relaxing and in 2 cells of its face, in PrO₃, Al₂ at 1.1 Å, Pr₂O₄ at 2.1 Å, O₂ at 2.4 Å", "La₂Si₂O₇ ends, before relaxing and in one cell of its face, in LaO, O at 0.4 Å, SiO at 1.2 Å, LaO₂ at 2.4 Å", "the potential has no spin, and was given La in place of Pr"], "other_endings": ["with La₂Si₂O₇ ending in LaO₂, SiO at 0.9 Å, LaO₂ at 2.1 Å, O₂ at 2.4 Å, the search's own cells rank 0.09 J/m² behind in the same DFT, and that pair was taken no further", "another pair of endings ties with the first, in this ranking or in the potential's alone, so its values could have come first"], "bonding": "shortest distance across 1.87 Å (O–Al, the film's atom first); contacts within 1.17 times their covalent radii and 0.7 Å of both atoms' shortest: O–Al 2.0 per nm² at 1.87 Å, La–O 6.1 per nm² at 2.32–2.37 Å, O–Pr 6.1 per nm² at 2.53–2.63 Å, Si–Pr 2.0 per nm² at 3.17 Å", "structure": {"cell_A": [[-2.684, 4.611, 0.0], [-7.921, -4.611, 0.0], [0.0, 0.0, 53.76]], "symbols": "Pr O O O Al Al O O Pr O Pr O O O Al Al O O Pr O Pr O O O Al Al O O Pr O Pr O O O Al Al O O Pr O Pr O O O Al Al O O Pr O Pr O O O Al Al O O Pr O Pr O O O Al Al O O Pr O Pr O O O Al Al O O Pr O Pr O O O Al Al O O O Pr La O O Si O O La O O O Si Si O O O La O O Si La O O O O La Si O O La O O O Si Si O O O La O O Si La O O O O La Si O O La O O O Si Si O O O La O O Si O O La", "substrate_atoms": 90, "positions_from_the_learned_potential_A": [[-2.87, -1.5, 7.1], [-4.06, 0.64, 7.31], [-3.17, 3.23, 7.45], [-4.78, -2.64, 6.85], [-7.98, 1.49, 8.4], [-2.92, 1.64, 8.32], [-2.57, -0.16, 9.17], [-7.95, -0.09, 9.13], [-2.78, 4.55, 9.28], [-6.61, 2.21, 9.32], [-5.34, -0.03, 9.34], [-1.4, 2.12, 9.27], [-4.04, 2.08, 9.65], [-6.6, -2.4, 9.34], [-2.7, -1.56, 10.46], [-8.02, -1.58, 10.27], [-4.11, -0.7, 11.34], [-9.4, -0.76, 11.33], [-8.06, 1.47, 11.53], [-1.46, -0.68, 11.55], [-2.67, 1.49, 11.53], [-6.76, -0.7, 11.47], [-5.48, 1.6, 11.69], [-7.99, -3.03, 11.61], [-2.73, 4.56, 12.58], [-5.37, -0.04, 12.59], [-5.35, -1.7, 13.51], [-2.73, 2.91, 13.51], [-5.38, 3.04, 13.69], [-9.23, 0.54, 13.69], [-8.0, -1.57, 13.69], [-3.93, 0.54, 13.69], [-6.58, 0.67, 13.87], [-1.28, 0.67, 13.87], [-8.02, 1.51, 14.78], [-2.72, 1.51, 14.78], [-6.77, -2.27, 15.69], [-4.15, 2.34, 15.69], [-2.73, 4.58, 15.87], [-4.12, -2.14, 15.87], [-5.35, -0.03, 15.87], [-1.5, 2.47, 15.87], [-8.0, 0.1, 16.05], [-2.7, 0.1, 16.05], [-5.37, 3.05, 16.96], [-7.99, -1.56, 16.96], [-7.97, -3.22, 17.86], [-5.35, 1.39, 17.86], [-8.0, 1.51, 18.04], [-3.93, 3.63, 18.04], [-2.7, 1.51, 18.04], [-6.55, -0.98, 18.04], [-9.2, -0.85, 18.22], [-3.9, -0.85, 18.22], [-2.72, 4.59, 19.13], [-5.33, -0.02, 19.13], [-1.47, 0.82, 20.04], [-6.77, 0.82, 20.04], [-5.35, 3.06, 20.22], [-6.74, -3.67, 20.22], [-7.97, -1.55, 20.22], [-4.12, 0.94, 20.22], [-2.7, 3.19, 20.4], [-5.32, -1.43, 20.4], [-5.31, -3.09, 21.35], [-2.69, 1.54, 21.32], [-2.71, -0.1, 22.2], [-7.95, -0.13, 22.2], [-7.92, -4.59, 22.41], [-6.56, 2.13, 22.49], [-5.35, -0.02, 22.36], [-1.3, 2.15, 22.42], [-4.0, 2.17, 22.63], [-6.55, -2.37, 22.59], [-2.64, -1.4, 23.44], [-7.96, -1.5, 23.53], [-4.02, -0.8, 24.5], [-9.36, -0.62, 24.34], [-5.43, -3.09, 24.78], [-1.35, -0.57, 24.44], [-2.6, 1.58, 24.63], [-6.67, -0.44, 24.51], [-4.95, 1.43, 25.86], [-7.94, -2.87, 24.83], [-10.59, -0.01, 25.67], [-5.28, -0.23, 25.6], [-5.63, -1.37, 26.86], [-2.57, 2.96, 26.48], [-9.02, 0.56, 26.67], [-8.27, -1.56, 27.3], [-1.06, 0.22, 46.43], [-4.46, 2.88, 46.07], [-3.15, 0.67, 46.91], [-3.53, 1.65, 45.68], [-1.99, 2.2, 45.29], [-7.59, -4.07, 44.5], [-8.14, -1.16, 44.23], [-6.97, 0.94, 44.17], [-4.18, 0.86, 44.42], [-5.77, -1.24, 43.86], [-5.53, 0.37, 43.67], [-7.82, -4.11, 42.88], [-7.92, -2.59, 42.34], [-1.18, -0.39, 42.45], [-9.12, -0.14, 42.26], [-4.93, -2.53, 42.09], [-5.45, 0.74, 42.09], [-3.41, -1.11, 41.07], [-1.89, -0.56, 40.97], [-8.71, -1.57, 40.24], [-1.91, 0.84, 40.15], [-3.7, 3.01, 40.05], [-6.22, -1.77, 39.97], [-7.25, 0.85, 39.9], [-4.75, 0.76, 39.8], [-5.75, -3.04, 39.05], [-9.62, 0.47, 38.94], [-9.22, -2.27, 37.99], [-1.05, -0.19, 37.97], [-3.67, -0.25, 37.83], [-5.2, -2.52, 37.61], [-5.18, 2.08, 37.6], [-3.84, -1.74, 37.16], [-9.22, -1.99, 36.4], [-2.65, 3.4, 35.96], [-7.87, -1.22, 35.96], [-1.47, 1.12, 35.74], [-4.1, 1.06, 35.6], [-3.84, -1.47, 35.57], [-6.14, 0.42, 34.63], [-7.32, -0.69, 34.51], [-0.4, 0.11, 33.77], [-8.51, 0.02, 33.67], [-6.84, -1.95, 33.6], [-4.13, 2.47, 33.51], [-3.23, 0.04, 33.41], [-4.36, -2.17, 33.33], [-3.27, 1.44, 32.59], [-1.74, 1.94, 32.49], [-7.38, -4.29, 31.47], [-8.0, -1.31, 31.52], [-6.69, 0.94, 31.56], [-4.04, 1.28, 31.14], [-5.23, -1.14, 31.01], [-5.39, 0.45, 30.74], [-7.25, -4.16, 29.88], [-7.24, -2.59, 29.43], [-3.23, 4.23, 29.18], [-8.5, -0.12, 29.41], [-4.93, -2.3, 28.88], [-5.69, 0.74, 29.17], [-3.0, -0.65, 28.4], [-1.75, 0.39, 28.39], [-2.02, 1.83, 28.99], [-1.28, 0.61, 26.86], [-4.13, 2.08, 27.97]], "relaxed_positions_A": [[-2.87, -1.5, 7.1], [-4.06, 0.64, 7.31], [-3.17, 3.23, 7.45], [-4.78, -2.64, 6.85], [-7.98, 1.49, 8.4], [-2.92, 1.64, 8.32], [-2.57, -0.16, 9.17], [-7.95, -0.09, 9.13], [-2.78, 4.55, 9.28], [-6.61, 2.21, 9.32], [-5.34, -0.03, 9.34], [-1.4, 2.12, 9.27], [-4.04, 2.08, 9.65], [-6.6, -2.4, 9.34], [-2.7, -1.56, 10.46], [-8.02, -1.58, 10.27], [-4.11, -0.7, 11.34], [-9.4, -0.76, 11.33], [-8.06, 1.47, 11.53], [-1.46, -0.68, 11.55], [-2.67, 1.49, 11.53], [-6.76, -0.7, 11.47], [-5.48, 1.6, 11.69], [-7.99, -3.03, 11.61], [-2.73, 4.56, 12.58], [-5.37, -0.04, 12.59], [-5.35, -1.7, 13.51], [-2.73, 2.91, 13.51], [-5.38, 3.04, 13.69], [-9.23, 0.54, 13.69], [-8.0, -1.57, 13.69], [-3.93, 0.54, 13.69], [-6.58, 0.67, 13.87], [-1.28, 0.67, 13.87], [-8.02, 1.51, 14.78], [-2.72, 1.51, 14.78], [-6.77, -2.27, 15.69], [-4.15, 2.34, 15.69], [-2.73, 4.58, 15.87], [-4.12, -2.14, 15.87], [-5.35, -0.03, 15.87], [-1.5, 2.47, 15.87], [-8.0, 0.1, 16.05], [-2.7, 0.1, 16.05], [-5.37, 3.05, 16.96], [-7.99, -1.56, 16.96], [-7.97, -3.22, 17.86], [-5.35, 1.39, 17.86], [-8.0, 1.51, 18.04], [-3.93, 3.63, 18.04], [-2.7, 1.51, 18.04], [-6.55, -0.98, 18.04], [-9.2, -0.85, 18.22], [-3.9, -0.85, 18.22], [-2.72, 4.59, 19.13], [-5.33, -0.02, 19.13], [-1.47, 0.82, 20.04], [-6.77, 0.82, 20.04], [-5.35, 3.06, 20.22], [-6.74, -3.67, 20.22], [-7.97, -1.55, 20.22], [-4.12, 0.94, 20.22], [-2.7, 3.19, 20.4], [-5.32, -1.43, 20.4], [-5.3, -3.09, 21.35], [-2.69, 1.53, 21.32], [-2.7, -0.14, 22.16], [-7.94, -0.16, 22.16], [-7.91, -4.58, 22.39], [-6.52, 2.1, 22.47], [-5.33, -0.02, 22.35], [-1.27, 2.12, 22.43], [-3.97, 2.14, 22.66], [-6.52, -2.4, 22.62], [-2.62, -1.41, 23.44], [-7.94, -1.49, 23.53], [-4.03, -0.8, 24.46], [-9.36, -0.59, 24.3], [-5.42, -3.06, 24.75], [-1.34, -0.52, 24.41], [-2.56, 1.57, 24.62], [-6.66, -0.38, 24.46], [-4.92, 1.46, 25.8], [-7.93, -2.82, 24.87], [-10.55, 0.0, 25.67], [-5.28, -0.21, 25.57], [-5.67, -1.37, 26.8], [-2.54, 2.96, 26.44], [-8.98, 0.55, 26.66], [-8.26, -1.59, 27.3], [-1.05, 0.22, 46.4], [-4.44, 2.88, 46.04], [-3.13, 0.66, 46.87], [-3.51, 1.64, 45.64], [-1.98, 2.19, 45.25], [-7.58, -4.08, 44.46], [-8.13, -1.17, 44.19], [-6.96, 0.93, 44.13], [-4.16, 0.85, 44.39], [-5.75, -1.24, 43.82], [-5.51, 0.36, 43.64], [-7.8, -4.12, 42.85], [-7.9, -2.6, 42.31], [-1.17, -0.39, 42.41], [-9.11, -0.14, 42.22], [-4.92, -2.54, 42.05], [-5.44, 0.74, 42.06], [-3.39, -1.12, 41.04], [-1.87, -0.57, 40.94], [-8.69, -1.57, 40.2], [-1.9, 0.83, 40.12], [-3.69, 3.01, 40.02], [-6.21, -1.78, 39.93], [-7.23, 0.85, 39.86], [-4.73, 0.76, 39.76], [-5.74, -3.05, 39.02], [-9.61, 0.46, 38.91], [-9.21, -2.27, 37.96], [-1.03, -0.2, 37.94], [-3.66, -0.26, 37.8], [-5.19, -2.52, 37.57], [-5.16, 2.07, 37.57], [-3.83, -1.75, 37.13], [-9.21, -2.0, 36.37], [-2.64, 3.39, 35.93], [-7.85, -1.22, 35.92], [-1.45, 1.12, 35.7], [-4.08, 1.06, 35.56], [-3.83, -1.47, 35.54], [-6.12, 0.41, 34.6], [-7.3, -0.69, 34.48], [-0.39, 0.1, 33.73], [-8.49, 0.02, 33.63], [-6.82, -1.96, 33.56], [-4.12, 2.47, 33.48], [-3.22, 0.03, 33.38], [-4.34, -2.17, 33.29], [-3.26, 1.43, 32.55], [-1.73, 1.93, 32.44], [-7.35, -4.29, 31.45], [-7.98, -1.31, 31.49], [-6.68, 0.93, 31.51], [-4.02, 1.27, 31.1], [-5.23, -1.15, 30.94], [-5.38, 0.45, 30.68], [-7.25, -4.17, 29.86], [-7.24, -2.61, 29.38], [-3.27, 4.23, 29.19], [-8.51, -0.15, 29.36], [-4.94, -2.32, 28.83], [-5.68, 0.77, 29.11], [-3.03, -0.62, 28.37], [-1.77, 0.4, 28.38], [-2.02, 1.86, 28.96], [-1.25, 0.62, 26.85], [-4.12, 2.13, 27.92]], "largest_force_eV_per_A": 0.069}, "notes_on_the_results": {"warnings": ["PrAlO₃'s bare levels, and so the dipole, are those of its partly filled plane, and may be far from a real surface's. So may the line-up, where the crystals hardly bond.", "Alone, the slab of La₂Si₂O₇ has states deep in its gap, as a face that isn't fully reconstructed does. Its bare levels, the dipole and the work may therefore be far from a real surface's, and so may the line-up where the crystals hardly bond.", "The joined cell has rearranged, moving an atom of O in La₂Si₂O₇ by 2.3 Å, and another search could end elsewhere.", "The crystals have begun to react or mix, and the values include that. These atoms have lost at least half of their shortest bonds to their own crystal, and are bonded to the other: 1 O of PrAlO₃ (from Al to La).", "Alone, the slab of PrAlO₃ has rearranged, moving an atom of O by 1.4 Å. Its bare levels are that slab's, and the work is measured against it.", "Alone, the slab of La₂Si₂O₇ has rearranged, moving an atom of La by 2.7 Å. Its bare levels are that slab's, and the work is measured against it.", "The joined cell is the search's own, and wasn't started again from the lower bare film, so it may not be the lowest. A lower one would have a higher work, and could have another line-up and dipole.", "The comparison with measurements had each search's own bare slabs and joined cell, so it doesn't test a work that is found this way."]}, "run_times": ["structure search with the learned potential PET-MAD and D3 (156 atoms): 1,010 s on 16 vCPUs (AMD EPYC).", "r²SCAN+rVV10 potentials and edges of a bulk crystal in our DFT code, 2 runs (10 to 44 atoms): 10 to 11 s each on 16 vCPUs (AMD EPYC).", "HSE06 band edges of a bulk crystal in our DFT code (10 atoms): 59 s on 16 vCPUs (AMD EPYC).", "HSE06 band edges of a bulk crystal in our DFT code (44 atoms): 19 s on 60 vCPUs (AMD EPYC).", "r²SCAN+rVV10 relaxation of a slab in our DFT code, 5 runs (66 to 156 atoms): 84 to 530 s each on 16 vCPUs (AMD EPYC, Intel Xeon).", "r²SCAN+rVV10 single point of a slab in our DFT code, 5 runs (66 to 156 atoms): 28 to 157 s each on 16 vCPUs (AMD EPYC, Intel Xeon).", "r²SCAN+rVV10 relaxation of the film that starts from the table's slab in our DFT code (66 atoms): 105 s on 16 vCPUs (Intel Xeon).", "r²SCAN+rVV10 single point of the film that starts from the table's slab in our DFT code (66 atoms): 111 s on 16 vCPUs (Intel Xeon).", "HSE06 band edges of PrAlO₃, at listed points and over the zone, in our DFT code (10 atoms): 12 s on 16 vCPUs (Intel Xeon).", "HSE06 band edges of La₂Si₂O₇, at listed points and over the zone, in our DFT code (44 atoms): 33 s on 16 vCPUs (Intel Xeon)."]}